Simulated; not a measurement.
{"series": "180° walls in monolayers of SnS's type, with Sn and X above, Sn and Se below", "what_changes": "the element X", "about": "These values are gathered from the members' own records, and the series may have further members that aren't given here. A pair of members is compared in the methods that have both. The methods disagree on it if two put it in opposite orders, each by more than any stated margin, and it's otherwise too close to tell if one is within that margin. Signs are counted likewise. A percentage is null where the mean size is within the margin. Agreement between methods doesn't show that they're right.", "quantities": [{"quantity": "the lower wall's energy in the wider stripes, in meV/Å", "methods_and_checks": ["Plane-wave PAW DFT in VASP, for free-standing layers with static nuclei, each in its method's own structure. Each layer's type of structure is assumed, and it may never have been made in that form. These walls weren't checked against measurements."], "members": [{"member": "SnSe", "r²SCAN+rVV10": 46.54}, {"member": "Sn₂SSe (Sn and S above, Sn and Se below)", "note": "Its own record lists a doubt.", "r²SCAN+rVV10": 55.86, "PBEsol": 10.38, "LDA": 9.16}]}]}